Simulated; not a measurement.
{"film": "amorphous In–Ga–Zn oxide (In:Ga:Zn = 2:3:1)", "defect": "one H in an oxygen vacancy", "series": "Single H atoms in oxygen vacancies in amorphous In–Ga–Zn oxide (In:Ga:Zn = 2:3:1), from site to site", "method": "Plane-wave PAW DFT in our DFT code, at the one k-point (¼, ¼, ¼) and at the film's own fixed lattice. r²SCAN found the structures, with the middle of a smooth cutoff at 330 eV in the searches and then at 540 eV. HSE06, DD-PBE0 and HISS are single points at those structures, at 510 eV. DD-PBE0 has 1/ε∞ = 0.282 of exact exchange, by the film's calculated ε∞, and HISS is a double range-separated hybrid. An even number of electrons was relaxed without spin, and then tested for a lower magnetic state in r²SCAN, but in the hybrids only at saddles with a narrow gap. \"HSE06, relaxed\" is no single point, but has each structure converged again in HSE06. At each charge DFT relaxed starting structures about the site, and for a full shell that stayed there a learned potential proposed more. The lowest form at the site was taken, which needn't be the lowest in the cell. Where hops were searched, it then settled, step by step, into any lower minimum that it reaches with its electrons kept, either over less than 0.2 eV or, if that minimum is no hop away, by a way no higher than its lowest hop. Values are for the settled form unless they say otherwise. Only forms with the H on metal were searched, and a hydroxyl beside trapped electrons may lie lower. Further electrons count as the defect's if a metal within 4.2 Å of the H has a good share of them, so their trap may be a new bond beside it. Some starts at −1 moved metals or an O by 1 to 3 Å to make room for one, and how fast such a form arises is unknown. The learned potential followed up only the first round of those starts, and only where that gave a new or lower form. A hop moves an O or H by over 1.5 Å to another site, or changes what an H is bonded to. It keeps any trapped electrons at every minimum and saddle on its way, and in r²SCAN has a barrier back of at least 0.15 eV. Its barrier is r²SCAN's highest saddle over the start, with no zero-point energy or correction for images. Where it has several, those within 0.1 eV of that one were tested too, and some lower ones, as where its prefactor is large. Its rate adds the waiting time over any of them that lengthens the wait by a quarter or more in some method. An untested one may still be the slowest. A rate is along that one way, and counts no time in any minimum but the start. A hop's end may fall further. A single hop may be undone, so these aren't the activation energies of diffusion. Climbing-image nudged elastic bands (NEBs) ran towards the likeliest neighbouring minima. A saddle was sought at each hump, and any that converged was relaxed down both sides, until saddles, or NEBs with no hump, joined the two ends, or a few rounds had run. The lowest hops found are given, with each sort of end in turn. Rates are from harmonic transition-state theory with quantum modes and no thermal expansion, times Skodje and Truhlar's tunnelling factor for a parabolic barrier. A prefactor is one saddle's rate divided by exp(−barrier/kT), so it includes the zero-point energy, which the barrier leaves out. Every method's rate has r²SCAN's prefactor, in which any other mode within 15 cm⁻¹ of zero counts as 15. The modes are the whole cell's, at the lower cutoff. Structures and charges are r²SCAN's. In, Ga and Zn count as bonded to O within 2.65, 2.35 and 2.5 Å, and to H within 2.45, 2.2 and 2.25. A bond to O is broken or made if it passes that by 0.15 Å on both sides. Coordinates are in Å from the O, the vacant site, the H or the middle of two H.", "film's_making": "The film is modelled by 8 cubic, periodic and stoichiometric cells of 174 atoms, with no surface and no hydrogen of their own. A learned potential cooled each from a melt, at 10 K/ps from 1,900 to 700 K, at no pressure. r²SCAN relaxed the cells to zero pressure, though a cube keeps a shear stress of about 1 GPa, and aged them: it put a vacancy (neutral, and +2) or a proton at each O, or a hydride beside each metal atom, relaxed, undid that and relaxed again, and kept any form that was over 0.04 eV lower with no O–O or metal–metal bond. A wider search can still find lower ones. A sputtered or ALD film isn't made so, and its structure may differ.", "known_errors": "At 34 sites r²SCAN's search was repeated with twice the effort and another seed. Of their 50 lowest barriers, 37 stayed within 0.05 eV. The rest moved by a median of 24%, and three several-fold, mostly as the defect began in another form. At the full cutoff and with opposite finite differences, 12 hops' r²SCAN prefactors moved by 0.08 of a decade (root mean square; 20%), but the harmonic approximation itself wasn't tested. Converged again in cells eight times as large, in r²SCAN at the lower cutoff, 61 barriers moved by 0.10 eV (root mean square; 12% of their mean), and most where the defect rearranges the film widely. Nine more had saddles whose filled level lay over r²SCAN's conduction edge or within 0.3 eV of it, and at least four of those ionised. Even with their electrons kept at the defect, the nine fell by 25% on average (17% in HSE06 at those structures), and two by over 75%. At the same structures, 31 r²SCAN barriers differed in VASP by 0.05 eV (root mean square; 6%). Against the RPA at the same structures, 36 barriers of defects with H were on average 12% lower in r²SCAN, and 7 to 8% in HSE06 and DD-PBE0, while HISS's scattered by 12%. For 24 of bare vacancies, the root mean square difference was 5% in HSE06 and DD-PBE0, 10% in r²SCAN and 14% in HISS.", "lab_check": "We found no measured barrier or rate that is known to be this defect's, so these values are unchecked. Models of films' anneals and transistors' drift that were built on like calculations have missed their tests against measurements.", "cell": {"atoms": "In24 Ga36 Zn12 O102", "side_Å": 13.13, "film's_density_g/cm³": 5.81}, "site": "cell 6, site 103 (InGa2), an O that was chosen at random, apart from its cell's others", "charges": [{"charge": "+1", "start": {"vacant_O_site_in_the_perfect_film,_which_isn't_the_chosen_one": {"its_metals_(and_how_many_O_each_has)": "Ga at 1.82 Å (4 O), Ga at 1.91 Å (5 O), In at 2.17 Å (6 O)", "Bader_charge_e": -1.33, "electron's_potential_energy_over_the_mean_at_O_eV": 0.46}, "hydrogen_is": "H on metal", "hydrogen": [{"nearest_O_Å": 2.421, "its_metals": "Ga at 1.68 Å (4 O), In at 2.00 Å (5 O)", "Bader_charge_e": -0.48}]}, "search": "72 relaxations at neighbouring places, 45 NEBs and 59 saddles", "ionising": "It can give electrons to the conduction band, as it becomes a hydroxyl. In r²SCAN the lowest such way found has its top 1.28 eV over the start. That is only an upper bound, and has no rate, since the band lies well over its true edge at this k-point.", "hops": [{"hop": "from H on metal to a hydroxyl", "saddles_on_the_way": 3, "at_the_highest": "a rearrangement on the way", "H_moves_Å": [1.67], "film's_change": {"furthest_move": "O by 1.44 Å", "move_over_0.5_Å": "9 O, 3 Ga, 2 Zn and 2 In", "bonds_broken": "7 In–O, 4 Ga–O and 2 Zn–O", "bonds_made": "5 In–O, 2 Ga–O and 3 Zn–O"}, "saddle": {"its_unstable_mode_moves_most": "Ga", "hydrogen": [{"nearest_O_Å": 2.402, "its_metals": "Ga at 1.61 Å (4 O), In at 2.05 Å (5 O)", "Bader_charge_e": -0.4}], "moving_O's_metals": "Zn at 1.90 Å (4 O), In at 2.06 Å (6 O), In at 2.17 Å (6 O), Ga at 2.30 Å (4 O)", "atoms_within_3.5_Å_of_the_moving_O_xyz": "O 0.00 0.00 0.00; Zn -0.90 1.67 0.10; In 1.09 -0.47 1.68; In -0.87 -1.60 -1.17; Ga 1.77 1.04 -1.02; H 0.56 1.14 -2.08; O 2.27 1.27 0.84; O 0.98 -1.24 -2.26; O -2.11 -0.24 -2.22; O -0.11 1.43 2.78; O 2.48 -1.81 0.74; O -2.59 1.47 1.12; O 0.12 -2.39 2.11; O -2.51 -2.06 0.46; O -1.54 2.58 -1.42; O 0.38 -3.25 -0.77; O 0.37 3.35 0.60", "imaginary_wavenumber_cm⁻¹": 59}, "end": {"hydrogen_is": "a hydroxyl", "hydrogen": [{"nearest_O_Å": 0.987, "next_O_Å": 2.54, "between_those_O_Å": 2.83, "nearest_O's_metals": "Ga at 1.86 Å (5 O), In at 2.25 Å (6 O), Ga at 2.30 Å (5 O)", "Bader_charge_e": 0.52}], "trapped_electrons": {"of_the_highest_filled_level": "Ga with 3 O has 21% (and gains 0.83 e), In with 5 O has 9% (and gains 0.21 e)", "closest_of_those_metals": "Ga–In at 2.71 Å, against 3.28 in the perfect film"}}, "end_over_the_start_eV": {"r²SCAN": 0.38, "HSE06": 0.38, "DD-PBE0": 0.44, "HISS": 0.62, "HSE06, relaxed": 0.35}, "barrier_eV": {"r²SCAN": 0.86, "HSE06": 0.94, "DD-PBE0": 0.97, "HISS": 1.08, "HSE06, relaxed": 0.94}, "barrier's_range_across_methods": {"eV": 0.22, "percent_of_their_mean": 23}, "zero-point_change_eV": -0.02, "rates": {"100 °C": {"prefactor_THz": 11.0, "log10_of_the_rate_per_second": {"r²SCAN": 1.5, "HSE06": 0.4, "DD-PBE0": 0.0, "HISS": -1.5, "HSE06, relaxed": 0.4}, "range_in_decades": 3.0, "H's_rate_over_D's": 1.0}, "250 °C": {"prefactor_THz": 10.0, "log10_of_the_rate_per_second": {"r²SCAN": 4.8, "HSE06": 4.0, "DD-PBE0": 3.7, "HISS": 2.6, "HSE06, relaxed": 4.0}, "range_in_decades": 2.1, "H's_rate_over_D's": 1.0}, "400 °C": {"prefactor_THz": 10.0, "log10_of_the_rate_per_second": {"r²SCAN": 6.6, "HSE06": 6.0, "DD-PBE0": 5.8, "HISS": 4.9, "HSE06, relaxed": 6.0}, "range_in_decades": 1.7, "H's_rate_over_D's": 1.0}}}, {"hop": "from H on metal to a hydroxyl", "saddles_on_the_way": 2, "H_moves_Å": [1.89], "film's_change": {"furthest_move": "O by 1.51 Å", "move_over_0.5_Å": "3 O, 1 In and 1 Ga", "bonds_broken": "2 In–O", "bonds_made": "1 In–O"}, "saddle": {"its_unstable_mode_moves_most": "H", "hydrogen": [{"nearest_O_Å": 1.435, "next_O_Å": 2.43, "between_those_O_Å": 2.83, "nearest_O's_metals": "Ga at 1.99 Å (5 O), In at 2.11 Å (5 O), In at 2.15 Å (6 O)", "its_metals": "Ga at 1.77 Å (3 O), In at 1.96 Å (5 O)", "Bader_charge_e": -0.11}], "atoms_within_3.5_Å_of_the_moving_H_xyz": "H 0.00 0.00 0.00; O 0.01 -0.54 -1.33; Ga 0.48 -0.57 1.61; In -0.33 1.92 0.23; O -0.09 -2.24 0.93; Ga -0.15 -2.48 -0.93; O -2.24 1.19 -0.83; In 2.00 -0.59 -2.03; O 2.31 -0.50 1.84; O 1.24 2.26 1.62; In -1.74 -0.30 -2.55; Ga -3.12 0.53 0.67; O 0.41 2.84 -1.57; O -0.69 -0.85 3.11; O 1.67 -2.61 -1.40; O 2.86 1.25 -1.40; O -1.91 -2.29 -1.68; O -2.34 1.62 1.91; O -3.06 -1.23 1.17", "imaginary_wavenumber_cm⁻¹": 1048}, "end": {"hydrogen_is": "a hydroxyl", "hydrogen": [{"nearest_O_Å": 0.978, "next_O_Å": 2.46, "between_those_O_Å": 2.89, "nearest_O's_metals": "Ga at 2.09 Å (5 O), In at 2.15 Å (5 O), In at 2.19 Å (6 O)", "Bader_charge_e": 0.51}], "trapped_electrons": {"of_the_highest_filled_level": "Ga with 3 O has 15% (and gains 0.59 e), In with 4 O has 13% (and gains 0.52 e)", "closest_of_those_metals": "Ga–In at 2.74 Å, against 3.28 in the perfect film"}}, "end_over_the_start_eV": {"r²SCAN": 0.13, "HSE06": 0.05, "DD-PBE0": 0.07, "HISS": 0.14, "HSE06, relaxed": 0.06}, "barrier_eV": {"r²SCAN": 0.86, "HSE06": 0.88, "DD-PBE0": 0.92, "HISS": 1.03, "HSE06, relaxed": 0.89}, "barrier's_range_across_methods": {"eV": 0.17, "percent_of_their_mean": 19}, "zero-point_change_eV": -0.06, "rates": {"100 °C": {"prefactor_THz": 18.0, "log10_of_the_rate_per_second": {"r²SCAN": 1.7, "HSE06": 1.3, "DD-PBE0": 0.9, "HISS": -0.6, "HSE06, relaxed": 1.2}, "range_in_decades": 2.3, "H's_rate_over_D's": 2.9}, "250 °C": {"prefactor_THz": 7.9, "log10_of_the_rate_per_second": {"r²SCAN": 4.6, "HSE06": 4.4, "DD-PBE0": 4.1, "HISS": 3.0, "HSE06, relaxed": 4.3}, "range_in_decades": 1.7, "H's_rate_over_D's": 2.0}, "400 °C": {"prefactor_THz": 5.7, "log10_of_the_rate_per_second": {"r²SCAN": 6.3, "HSE06": 6.1, "DD-PBE0": 5.9, "HISS": 5.1, "HSE06, relaxed": 6.1}, "range_in_decades": 1.3, "H's_rate_over_D's": 1.7}}}, {"hop": "H moves among the metals", "saddles_on_the_way": 1, "H_moves_Å": [2.89], "film's_change": {"furthest_move": "O by 0.57 Å", "move_over_0.5_Å": "1 O", "bonds_broken": "2 In–O and 1 Ga–O", "bonds_made": "1 In–O"}, "saddle": {"its_unstable_mode_moves_most": "H", "hydrogen": [{"nearest_O_Å": 1.952, "its_metals": "Ga at 1.57 Å (4 O), In at 2.03 Å (5 O)", "Bader_charge_e": -0.4}], "atoms_within_3.5_Å_of_the_moving_H_xyz": "H 0.00 0.00 0.00; Ga -0.02 -0.51 1.48; O -0.88 -0.32 -1.71; In -1.08 1.67 -0.41; O -0.01 1.70 1.41; O -0.82 -2.17 0.77; In 1.17 -0.51 -2.21; O 1.82 -0.52 1.74; Ga -0.99 -2.33 -1.08; O 2.09 1.32 -1.67; O 0.78 -2.49 -1.61; O -1.31 -0.77 2.88; O -3.08 1.11 -1.00; O -0.33 2.83 -1.99", "imaginary_wavenumber_cm⁻¹": 167}, "end": {"hydrogen_is": "H on metal", "hydrogen": [{"nearest_O_Å": 2.318, "its_metals": "Ga at 1.66 Å (4 O), In at 1.91 Å (5 O)", "Bader_charge_e": -0.44}]}, "end_over_the_start_eV": {"r²SCAN": 0.62, "HSE06": 0.57, "DD-PBE0": 0.55, "HISS": 0.46, "HSE06, relaxed": 0.57}, "barrier_eV": {"r²SCAN": 1.0, "HSE06": 0.96, "DD-PBE0": 0.96, "HISS": 0.97, "HSE06, relaxed": 0.96}, "barrier's_range_across_methods": {"eV": 0.04, "percent_of_their_mean": 4}, "zero-point_change_eV": 0.0, "rates": {"100 °C": {"prefactor_THz": 7.9, "log10_of_the_rate_per_second": {"r²SCAN": -0.5, "HSE06": -0.1, "DD-PBE0": -0.1, "HISS": -0.2, "HSE06, relaxed": 0.0}, "range_in_decades": 0.5, "H's_rate_over_D's": 1.0}, "250 °C": {"prefactor_THz": 9.1, "log10_of_the_rate_per_second": {"r²SCAN": 3.4, "HSE06": 3.7, "DD-PBE0": 3.7, "HISS": 3.6, "HSE06, relaxed": 3.7}, "range_in_decades": 0.4, "H's_rate_over_D's": 1.0}, "400 °C": {"prefactor_THz": 9.8, "log10_of_the_rate_per_second": {"r²SCAN": 5.5, "HSE06": 5.8, "DD-PBE0": 5.8, "HISS": 5.7, "HSE06, relaxed": 5.8}, "range_in_decades": 0.3, "H's_rate_over_D's": 1.1}}}]}], "note_on_the_runs": "A run of rough relaxations has up to four, with the time of all and the steps of the longest.", "run_times": ["rough r²SCAN relaxations of a search, in our DFT code, 18 runs (174 atoms): 424 to 1,888 s each on 4 vCPUs (AMD EPYC, Intel Xeon).", "rough r²SCAN bands, with their saddles and descents, in our DFT code, 16 runs (174 atoms): 252 to 4,598 s each on 8 vCPUs (AMD EPYC, Intel Xeon).", "rough r²SCAN bands, with their saddles and descents, in our DFT code, 29 runs (174 atoms): 226 to 5,406 s each on 4 vCPUs (AMD EPYC, Intel Xeon).", "r²SCAN saddle search and single point, in our DFT code, 4 runs (174 atoms): 262 to 579 s each on 8 vCPUs (AMD EPYC, Intel Xeon).", "single points in HSE06, DD-PBE0, HISS, with the search for lower states, in our DFT code, 6 runs (174 atoms): 41 to 70 s each on one H100.", "HSE06 saddle search and single point, in our DFT code, 3 runs (174 atoms): 32 to 51 s each on one H100.", "r²SCAN relaxation and single point, in our DFT code, 3 runs (174 atoms): 242 to 832 s each on 8 vCPUs (Intel Xeon).", "HSE06 relaxation and single point, in our DFT code, 3 runs (174 atoms): 29 to 33 s each on one H100.", "the whole cell's rough r²SCAN force constants, by finite differences, in our DFT code, 5 runs (174 atoms): 232 to 266 s each on one H100.", "single points in r²SCAN, HSE06, DD-PBE0, HISS, with the search for lower states, in our DFT code, 2 runs (174 atoms): 46 to 52 s each on one H100."]}